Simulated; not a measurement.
{"title": "Diffusion of S through Mo₂C, as an interstitial", "series": ["Light impurities in Mo₂C, between the sites", "S in conducting carbides, between the sites"], "method": "Plane-wave PAW DFT in VASP 6.6.1, in a neutral periodic cell of the ideal crystal, of fixed size, with no spin–orbit coupling. The supercells have no spin, though PBEsol tested the guest's main structures for a moment. The learned potentials PET-OMat-S 1.0 and PET-MAD-S 1.6 proposed structures and shaped the optimiser's steps, and give none of the values. r²SCAN relaxed them with quicker settings: a coarse 2×2×2 k-mesh, a smearing of 0.2 eV, a cutoff of 400 eV, and softer PAW datasets, some with fewer semicore shells. Those also gave the guest's force constants, by central differences with the host held still. Its final energies are single points at 500 eV, with the recommended or harder datasets, on a 5×5×4 mesh in the coarse mesh's density (Harris's energy), extrapolated from a smearing of 0.1 eV to none. For those each structure was given any symmetry that it had within 0.1 Å, and stretched to those datasets' lattice, which was relaxed at 800 eV. r²SCAN+rVV10, PBEsol and RPBE gave single points at those structures on the coarse mesh, stretched to each one's own lattice (for r²SCAN+rVV10 only to first order, by the pressure), and take r²SCAN's correction for the mesh and its force constants. Each relaxed its own gases and elements.", "search": "Between them the potentials found 35 forms and tried 185 paths. r²SCAN's runs on those that could matter numbered 61 for single points, 6 for relaxations and 6 for searches for saddles. Each new saddle that converged was followed down to its ends. Twenty random cases were searched again, harder and from another seed but with the same potentials. They gave no path that was over 0.02 eV (1%) lower. The guest may push out a host atom that stays near, but the crystal has no other defect. In a real film, grain boundaries are often much faster than the lattice.", "definitions": "A migration barrier is the highest saddle of the lowest path found on which the guest can travel without end in those directions, over its lowest form. Directions are on the conventional cell's three axes. The diffusivity is a lone interstitial's, from harmonic transition-state theory for each hop found, summed over the crystal's network of them. It counts only the guest's own vibrations, and leaves out the host's, tunnelling, recrossing, expansion, melting and changes of phase. The theory fails where a barrier is under a few kT, and an error of 0.1 eV is 0.75 decades at 400 °C. The activation energy and D₀ are those of the tangent to ln D against 1/kT. The permeability is the interstitials' steady flux times a film's thickness, with 1 bar of each named gas on one side and no guest on the other. It assumes a dilute solution, surfaces in equilibrium with the gases, and that no compound of the guest forms, so under a reactive gas it's only a coefficient, to be scaled down to the guest's real activity. A relaxation volume is the defect's swelling of the crystal at a fixed shape: the rise in the cell's pressure times its volume, over the bulk modulus for an even scaling of the perfect crystal. A free crystal's can differ much where the crystal is anisotropic or its atoms shift under pressure, and a small one even in sign. The strain energy is roughly what the even swelling would release, and hasn't been taken off.", "known_errors": "We found no sound measurement for this sort of guest and host, so these values are unchecked. In tests, a still finer mesh moved barriers by up to 0.04 eV (3%) in eight cases, harder datasets at 600 eV by up to 0.01 eV (1%) in six, and a self-consistent density by as much in five. The fine mesh's own correction can be 0.2 eV (about 10%), so the path that the coarse one chose may not be quite the lowest. The cell's size wasn't tested. Relaxation volumes come from the coarse mesh, and were up to 12% off for five interstitials, and probably about 20% for copper's vacancy, though one doubtful test gave 50%. A hop that seemed to lie well under the highest had only one single point, which can miss its top.", "doubts": ["Some of these results are doubtful; see the notes after them."], "host": {"name": "Mo₂C", "structure": "anti-α-PbO₂ type", "space_group": "Pbcn (60)", "r²SCAN lattice constants, Å": [4.728, 6.056, 5.215], "r²SCAN bulk modulus, under a uniform stretch with no relaxation, GPa": 315, "supercell": "144 sites, about 12 Å or more from their images", "formation energy, eV per atom": {"r²SCAN": -0.17, "r²SCAN+rVV10": -0.17, "PBEsol": -0.2, "RPBE": -0.18}, "r²SCAN mean Bader charges, e": {"Mo": 0.77, "C": -1.54}}, "traps": "In r²SCAN, the C vacancy binds this guest by 2.04 eV. In r²SCAN, the Mo vacancy binds this guest by 2.83 eV. That vacancy isn't a plain one: with the guest a host atom leaves its site. With vacancies in equilibrium, r²SCAN has at most about 10^-7 of the guests as interstitials at 400 °C. So a measured diffusivity would be that much lower, unless the guest moves faster with vacancies, which wasn't calculated. Such traps lower the effective diffusivity, but not the steady permeation by interstitials.", "values": {"migration barrier along [0 0 1], eV": {"static": {"r²SCAN": 1.19, "r²SCAN+rVV10": 1.18, "PBEsol": 1.29, "RPBE": 1.22}, "with zero-point energies": {"r²SCAN": 1.17, "r²SCAN+rVV10": 1.16, "PBEsol": 1.27, "RPBE": 1.2}}, "migration barrier within the (0 1 0) plane, eV": {"static": {"r²SCAN": 2.37, "r²SCAN+rVV10": 2.38, "PBEsol": 2.52, "RPBE": 2.36}, "with zero-point energies": {"r²SCAN": 2.36, "r²SCAN+rVV10": 2.36, "PBEsol": 2.5, "RPBE": 2.35}}, "migration barrier in all three dimensions, eV": {"static": {"r²SCAN": 2.54, "r²SCAN+rVV10": 2.56, "PBEsol": 2.7, "RPBE": 2.47}, "with zero-point energies": {"r²SCAN": 2.53, "r²SCAN+rVV10": 2.56, "PBEsol": 2.7, "RPBE": 2.47}}, "agreement": "r²SCAN, r²SCAN+rVV10, PBEsol and RPBE put the lowest static barrier from 1.18 to 1.29 eV, a spread of 9% of r²SCAN's value.", "diffusivity in the fastest direction": {"direction, in r²SCAN at 400 °C": "along [0 0 1]", "log₁₀ D, with D in m²/s": {"100 °C": {"r²SCAN": -22.6, "r²SCAN+rVV10": -22.4, "PBEsol": -23.9, "RPBE": -23.2}, "400 °C": {"r²SCAN": -15.6, "r²SCAN+rVV10": -15.5, "PBEsol": -16.3, "RPBE": -15.9}, "800 °C": {"r²SCAN": -12.3, "r²SCAN+rVV10": -12.3, "PBEsol": -12.8, "RPBE": -12.6}}, "activation energy at 400 °C, eV": {"r²SCAN": 1.16, "r²SCAN+rVV10": 1.15, "PBEsol": 1.26, "RPBE": 1.21}, "log₁₀ D₀ at 400 °C, with D₀ in m²/s": {"r²SCAN": -6.9, "r²SCAN+rVV10": -6.9, "PBEsol": -6.9, "RPBE": -6.9}}, "diffusivity in the slowest direction": {"direction, in r²SCAN at 400 °C": "along [0 1 0]", "log₁₀ D, with D in m²/s": {"100 °C": {"r²SCAN": -41.0, "r²SCAN+rVV10": -41.3, "PBEsol": -43.3, "RPBE": -40.3}, "400 °C": {"r²SCAN": -25.8, "r²SCAN+rVV10": -26.0, "PBEsol": -27.1, "RPBE": -25.5}, "800 °C": {"r²SCAN": -18.8, "r²SCAN+rVV10": -19.0, "PBEsol": -19.6, "RPBE": -18.6}}, "activation energy at 400 °C, eV": {"r²SCAN": 2.51, "r²SCAN+rVV10": 2.54, "PBEsol": 2.68, "RPBE": 2.46}, "log₁₀ D₀ at 400 °C, with D₀ in m²/s": {"r²SCAN": -7.1, "r²SCAN+rVV10": -7.0, "PBEsol": -7.1, "RPBE": -7.1}}, "log₁₀ of the permeability in the fastest direction, in atoms m⁻¹ s⁻¹": {"under S₂": {"100 °C": {"r²SCAN": -31.3, "r²SCAN+rVV10": -29.1, "PBEsol": -27.7, "RPBE": -35.6}, "400 °C": {"r²SCAN": -9.8, "r²SCAN+rVV10": -8.5, "PBEsol": -7.7, "RPBE": -12.1}, "800 °C": {"r²SCAN": 0.3, "r²SCAN+rVV10": 1.1, "PBEsol": 1.5, "RPBE": -1.2}}, "under H₂S and H₂": {"100 °C": {"r²SCAN": -39.2, "r²SCAN+rVV10": -37.0, "PBEsol": -37.6, "RPBE": -42.9}, "400 °C": {"r²SCAN": -13.1, "r²SCAN+rVV10": -11.9, "PBEsol": -12.2, "RPBE": -15.2}, "800 °C": {"r²SCAN": -0.9, "r²SCAN+rVV10": -0.1, "PBEsol": -0.3, "RPBE": -2.2}}}}, "the lowest form, in r²SCAN": {"form": "The guest is on a site of C, 0.02 Å from its centre. An atom of C (3.0 Å from the guest) lies off the sites, or shares one.", "guest's nearest atoms' distances, Å": {"Mo": [2.28, 2.28, 2.28, 2.28, 2.35, 2.35]}, "guest's Bader charge, e": -1.17, "guest's Bader volume, Å³": 13.9, "quanta of the guest's vibrations, meV": [41, 50, 55], "relaxation volume, Å³": 15.2, "strain energy of the fixed cell, eV": 0.13, "atoms around the guest (x y z from it, Å)": "Mo 1.27 -0.01 -1.89; Mo -1.27 -0.01 1.89; Mo 1.17 -1.70 0.97; Mo -1.17 -1.70 -0.97; Mo 1.34 1.64 1.02; Mo -1.34 1.64 -1.02; C 0.00 2.96 0.00; C 0.00 1.49 -2.66; C 0.00 1.49 2.66"}, "the highest saddle for travel along [0 0 1], in r²SCAN": {"on a hop in which": "the guest moves 1.7 Å", "form": "The guest lies 1.43 Å from the nearest site, which is one of Mo. Sites with no atom of their own within 0.7 Å: Mo (1.4 Å from the guest), Mo (1.5 Å from the guest). An atom of Mo (2.2 Å from the guest) lies off the sites, or shares one. An atom of Mo (2.2 Å from the guest) lies off the sites, or shares one.", "guest's nearest atoms' distances, Å": {"Mo": [2.17, 2.17, 2.31, 2.43, 2.7], "C": [2.61, 2.62]}, "guest's Bader charge, e": -0.85, "guest's Bader volume, Å³": 13.7, "quanta of the guest's vibrations across the path, meV": [40, 76], "relaxation volume, Å³": 15.2, "strain energy of the fixed cell, eV": 0.13, "atoms around the guest (x y z from it, Å)": "Mo 1.41 1.33 -0.97; Mo -1.81 -1.14 0.40; Mo 0.98 -0.71 1.97; Mo 0.96 -2.13 -0.67; C -0.18 -2.34 1.13; C 2.24 0.84 1.06; Mo -1.37 2.32 0.15; C 2.23 -0.63 -1.61; C -2.59 0.79 1.08; Mo -1.34 0.81 -2.49; C -0.25 2.44 -1.64; C -2.55 -0.67 -1.57; Mo 1.05 2.37 1.93; Mo -1.41 0.83 2.79; Mo 3.36 -0.67 0.14"}, "the highest saddle for travel within the (0 1 0) plane, in r²SCAN": {"on a hop in which": "an atom of C moves 3.04 Å", "form": "The guest lies 1.89 Å from the nearest site, which is one of Mo. Site with no atom of its own within 0.7 Å: C (2.0 Å from the guest). An atom of C (2.7 Å from the guest) lies off the sites, or shares one.", "guest's nearest atoms' distances, Å": {"Mo": [2.24, 2.25, 2.3, 2.4, 2.43, 2.45], "C": [2.73, 2.86]}, "guest's Bader charge, e": -1.01, "guest's Bader volume, Å³": 13.6, "quanta of the guest's vibrations, meV": [38, 49, 56], "relaxation volume, Å³": 16.3, "strain energy of the fixed cell, eV": 0.15, "atoms around the guest (x y z from it, Å)": "Mo -0.89 0.05 2.06; Mo -0.56 -1.75 -1.30; Mo -0.99 1.81 -1.00; Mo 1.61 -1.52 0.92; Mo 1.67 0.04 -1.76; Mo 1.65 1.53 0.96; C -2.05 -1.80 -0.12; C 2.86 -0.03 0.04; C 0.39 1.53 -2.60; C 0.40 3.02 0.04; C 0.42 1.55 2.68; C 0.50 -3.11 0.01; Mo -3.11 -0.07 -1.58"}, "the highest saddle for travel in all three dimensions, in r²SCAN": {"on a hop in which": "an atom of C moves 2.21 Å", "form": "The guest lies 1.87 Å from the nearest site, which is one of Mo. Sites with no atom of their own within 0.7 Å: C (2.0 Å from the guest), C (3.0 Å from the guest). An atom of C (3.4 Å from the guest) lies off the sites, or shares one. An atom of C (4.2 Å from the guest) lies off the sites, or shares one.", "guest's nearest atoms' distances, Å": {"Mo": [2.2, 2.22, 2.25, 2.36, 2.39, 2.41], "C": [2.86]}, "guest's Bader charge, e": -1.1, "guest's Bader volume, Å³": 13.6, "quanta of the guest's vibrations, meV": [41, 52, 58], "relaxation volume, Å³": 17.3, "strain energy of the fixed cell, eV": 0.16, "atoms around the guest (x y z from it, Å)": "Mo -0.85 -1.78 -0.97; Mo -0.91 0.09 2.03; Mo -0.87 1.91 -0.82; Mo 1.59 0.01 -1.73; Mo 1.58 -1.54 0.93; Mo 1.65 1.37 1.11; C 2.86 -0.04 0.05; C 0.33 1.53 -2.58; C 0.41 -3.10 0.08; C 0.38 1.58 2.73; C 1.64 3.01 0.08"}, "path": {"about": "These hops can be repeated without end, with any steps between forms that differ by under 0.35 Å, which are taken to have no barrier and aren't listed. Energies here are r²SCAN's with the quicker settings, which can be 0.1 eV or more off, over form A, which is the lowest. A form with no energy wasn't fully relaxed in DFT, and its shape may be a learned potential's. A is in none of these hops, so the barrier includes their forms' height over it, and reaching them from A may cost more.", "forms": {"A": {"energy, eV": 0.0, "form": "The guest is on a site of C, 0.02 Å from its centre. An atom of C (3.0 Å from the guest) lies off the sites, or shares one.", "guest's nearest atoms' distances, Å": {"Mo": [2.28, 2.28, 2.28, 2.28, 2.35, 2.35]}}, "B": {"energy, eV": null, "form": "The guest lies 2.07 Å from the nearest site, which is one of Mo.", "guest's nearest atoms' distances, Å": {"Mo": [2.28, 2.28, 2.3, 2.3, 2.35, 2.36], "C": [2.51, 2.51]}}, "C": {"energy, eV": null, "form": "The guest lies 1.42 Å from the nearest site, which is one of Mo. Site with no atom of its own within 0.7 Å: Mo (1.4 Å from the guest). An atom of Mo (2.2 Å from the guest) lies off the sites, or shares one.", "guest's nearest atoms' distances, Å": {"Mo": [2.17, 2.17, 2.33, 2.43, 2.75], "C": [2.57, 2.61, 2.73]}}}, "hops": [{"from": "B", "to": "C", "in which": "the guest moves 1.4 Å", "top, eV": 1.27}, {"from": "C", "to": "B", "in which": "the guest moves 1.7 Å", "top, eV": 1.27}]}, "notes_on_the_results": {"doubts": ["This crystal has empty places, and in the lowest interstitial at least one of its atoms has left its own site, which may take a high barrier. The values assume that such an atom stays near, though it may go off altogether and leave the guest with a vacancy. By the quicker settings, the guest in the undisturbed crystal lies about 0.4 eV higher, and would have a higher solution energy, a stronger binding to vacancies and perhaps a lower barrier, by up to that much.", "At a limiting saddle it's mostly the host's atoms that move, so its prefactor assumes a quantum of 20 meV for them."]}, "run_times": ["a perfect crystal, relaxed in r²SCAN in VASP, 4 runs (1 to 12 atoms): 68 to 1,461 s each on 32 vCPUs (AMD EPYC, Intel Xeon).", "a perfect crystal, relaxed in PBEsol in VASP, 3 runs (1 to 12 atoms): 40 to 819 s each on 32 vCPUs (AMD EPYC).", "a perfect crystal, relaxed in RPBE in VASP, 3 runs (1 to 12 atoms): 35 to 902 s each on 32 vCPUs (AMD EPYC, Intel Xeon).", "a perfect crystal, relaxed in r²SCAN+rVV10 in VASP, 3 runs (1 to 12 atoms): 50 to 835 s each on 32 vCPUs (AMD EPYC, Intel Xeon).", "a reference gas, relaxed in r²SCAN in VASP, with its vibrations, 3 runs (2 to 3 atoms): 197 to 384 s each on 16 vCPUs (AMD EPYC).", "a reference gas, relaxed in PBEsol in VASP, with its vibrations, 3 runs (2 to 3 atoms): 159 to 232 s each on 16 vCPUs (AMD EPYC).", "a reference gas, relaxed in RPBE in VASP, with its vibrations, 3 runs (2 to 3 atoms): 90 to 222 s each on 16 vCPUs (AMD EPYC, Intel Xeon).", "a reference gas, relaxed in r²SCAN+rVV10 in VASP, with its vibrations, 3 runs (2 to 3 atoms): 550 to 1,131 s each on 16 vCPUs (AMD EPYC, Intel Xeon).", "single points in r²SCAN and r²SCAN+rVV10 in VASP, with Bader charges by critic2, and r²SCAN's levels on the fine mesh, 9 runs (144 to 145 atoms): 6,615 to 22,714 s each on 32 vCPUs (AMD EPYC, Intel Xeon).", "a PBEsol single point in VASP, on the coarse mesh, 9 runs (144 to 145 atoms): 1,080 to 2,223 s each on 16 vCPUs (AMD EPYC, Intel Xeon).", "a RPBE single point in VASP, on the coarse mesh, 9 runs (144 to 145 atoms): 1,718 to 4,484 s each on 16 vCPUs (AMD EPYC, Intel Xeon).", "a search for forms and paths with the learned potential PET-OMat-S 1.0, which only proposes structures (145 atoms): 3,275 s on 8 vCPUs (AMD EPYC).", "a search for forms and paths with the learned potential PET-MAD-S 1.6, which only proposes structures (145 atoms): 2,280 s on 8 vCPUs (AMD EPYC).", "the choice of the next runs, with any further paths from the learned potential PET-OMat-S 1.0, 8 runs: 2 to 5 s each on 4 vCPUs (AMD EPYC, Intel Xeon).", "a r²SCAN single point in VASP, to screen a proposed structure, 61 runs (145 atoms): 958 to 3,462 s each on 16 vCPUs (AMD EPYC, Intel Xeon).", "a r²SCAN relaxation in VASP, with the guest's force constants, 6 runs (145 atoms): 3,355 to 6,316 s each on 32 vCPUs (AMD EPYC, Intel Xeon).", "a r²SCAN search for a saddle in VASP, with the guest's force constants and a descent to its ends, 5 runs (145 atoms): 6,898 to 15,467 s each on 32 vCPUs (AMD EPYC, Intel Xeon).", "a r²SCAN search for a saddle in VASP, from an elastic band, with the guest's force constants and a descent to its ends (145 atoms): 52,512 s on 32 vCPUs (AMD EPYC).", "PBEsol single points in VASP, with and without spin, 2 runs (145 atoms): 3,610 to 3,710 s each on 16 vCPUs (Intel Xeon)."]}